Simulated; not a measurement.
{"formula": "Mn4FeCo10Ge5", "space_group": "R-3m", "property": "magnetocrystalline anisotropy and orbital moments", "method": {"name": "r²SCAN with spin–orbit coupling, in the projected form, by second variation, summed by tetrahedra", "program": "dft", "known_error": "On 20 ferromagnetic metals in our tests, given their measured structures and orders, it had the measured easy direction for 16 and the anisotropy constant within a factor of two for 10, but another order can reverse its sign. r²SCAN has no unique form for spins that can tilt. On 60 random magnets with small cells, in the DFT code but with smearing, older PAW data and coarser k-meshes, the spin–orbit part in its multicollinear form, which we trust less, differed from the projected form's by a median of 21%, and had the other sign for 6. In the projected form, second variation came within 10% of self-consistent runs for 56 of the 58 of those that had both."}, "notes": ["The anisotropy is for 0 K, and includes the dipolar energy. We haven't tested the orbital moments against measurements.", "An element's sites are numbered as they come in the structure.", "The remaining notes are on the crystal's structure and ground state.", "r²SCAN can give a metal moments that are too large, or that the real one lacks, and can choose the wrong order."], "caution": "Some of these results are doubtful; see the notes after them.", "structure": {"cell": {"a": 4.022, "c": 49.249}, "sites": [["Mn", "6c", 0, 0, 0.2], ["Mn", "6c", 0, 0, 0.4], ["Fe", "3a", 0, 0, 0], ["Co", "6c", 0, 0, 0.0493], ["Co", "6c", 0, 0, 0.15], ["Co", "6c", 0, 0, 0.2499], ["Co", "6c", 0, 0, 0.3492], ["Co", "6c", 0, 0, 0.45], ["Ge", "3b", 0, 0, 0.5], ["Ge", "6c", 0, 0, 0.1], ["Ge", "6c", 0, 0, 0.2993]], "relaxed_in": "r²SCAN", "starting_structure": "a guess, made by putting other elements into another crystal's structure, and relaxing or resizing it with learned potentials"}, "values": {"anisotropy_constant_MJ_per_m3": -0.0019, "anisotropy_energy_meV_per_magnetic_atom": -0.0002, "easy_plane_at_right_angles_to": "c", "direction_is_clear_of_the_k_point_error": false, "spin_magnetisation_T": 1.32, "orbital_moments_μB": {"spins along c": {"Mn1": 0.017, "Mn2": 0.016, "Fe": 0.045, "Co1": 0.027, "Co2": 0.023, "Co3": 0.026, "Co4": 0.037, "Co5": 0.024}, "spins along a": {"Mn1": 0.017, "Mn2": 0.016, "Fe": 0.044, "Co1": 0.03, "Co2": 0.023, "Co3": 0.025, "Co4": 0.035, "Co5": 0.025}}}, "ground_state": {"method": "r²SCAN", "program": "dft", "energy_above_hull_meV_per_atom": 0, "magnetic_order": "ferromagnetic"}, "notes_on_the_results": {"notes": ["Spin–orbit coupling is added to the collinear state by second variation. In r²SCAN the spin moments within atomic spheres are Mn1 3.18, Mn2 3.24, Fe 3.01, Co1 1.17, Co2 1.04, Co3 1.08, Co4 1.33, Co5 1.07, Ge1 −0.05, Ge2 −0.04 μB. The magnetic atoms are taken to be those of Mn1, Mn2, Fe, Co1, Co2, Co3, Co4 and Co5.", "The spins come out lying in the plane at right angles to c. Along c they cost 0.0002 meV per magnetic atom more, so K = −0.0019 MJ/m³, to within about 0.0195 from the k-points and how they are summed. K is too near its error, so which direction is easier isn't settled.", "In meV per magnetic atom, the energy along a less that along c is made of −0.0012 from spin–orbit coupling in second variation with smearing, +0.0010 from removing the smearing and +0.0000 from the dipolar fields between the atoms (without a sample's shape). Half the change in each element's spin–orbit energy is Mn −0.0009, Fe +0.0008, Co −0.0010, Ge −0.0001. That splits what two elements cause together equally between them, and would add up to the first part if second order were exact. The shares leave out what removing the smearing adds, so they are at best a rough guide to which element causes the anisotropy.", "Orbital moments are means over a site's atoms, projected on orthogonalised (Löwdin) atomic orbitals, in second variation, and positive where parallel to the atom's spin.", "The anisotropy field 2|K|/M would be 0.0037 T, but no field, magnetic hardness or energy product is given as a value, since K's sign isn't settled.", "The dipolar part is summed over the spin density of the run without spin–orbit coupling. It leaves out each atom's field on itself, taking an atom to be all the points that lie nearest to it.", "In its projected form, r²SCAN sees the spin density only along the direction that is being tested, so a tilt of the spins away from that direction has no exchange field.", "The finest k-mesh has 1,568 points. The directions' energies are summed on it by tetrahedra, which have no smearing but converge more slowly with the k-mesh. The density, the spin and orbital moments and the elements' shares have a Gaussian smearing of 0.1 eV. The PAW data and the cutoff, of 561 eV, are the defaults of the DFT code."]}, "run_times": {"this_property": ["r²SCAN single point (20 atoms, 196 k-points, spin-polarised): 54 s on 8 vCPUs (Intel Xeon).", "NumPy and SciPy, dipolar sum over the spin density: 14 s on 8 vCPUs (Intel Xeon).", "r²SCAN single point with force-theorem magnetic anisotropy, continued from the converged state, 2 runs (20 atoms, 196 k-points, spin-polarised): 2.8 min and 10 min (1,568-point k-mesh for the non-self-consistent bands) on 8 vCPUs (Intel Xeon).", "Together these used 1.9 vCPU-hours."]}}